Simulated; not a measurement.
{"material": "P-3m1 TiS₂(0001) on R-3m NaYS₂(0001)", "family": "junctions of semiconductors and insulators", "design": {"substrate": "NaYS2", "film": "TiS2", "fit": 1}, "method": "One abrupt interface between two stoichiometric slabs in vacuum, at 0 K, with the film strained to the substrate. Indices are on the axes of each space group's standard setting. Each crystal was relaxed beforehand in r²SCAN+rVV10 in VASP. The learned potential PET-MAD ranked its faces and endings, and with D3 chose the arrangement, and but for magnetic metals and some other magnets set the film's thinning and inner displacements and each slab's far face, which DFT holds as they are. r²SCAN+rVV10 in our DFT code (PAW, 480 eV, dipole correction) relaxed up to 6 Å on each side of the interface, and the same atoms of each slab alone, for up to three pairs of endings. The values are those of the pair with the highest work of separation less the cost of its two cuts, which is the potential's less what the bare slabs gain in DFT. Band edges are those of the unstrained bulk crystals in HSE06, plus any spin–orbit shift from r²SCAN in VASP, lined up by the atoms' potentials in each slab's middle, and followed to the interface along any field there.", "check_against_measurements": {"summary": "The valence offsets were compared with published measurements on 103 pairs, whatever face was measured, and the conduction offsets on 40, many of them derived from measured gaps. They were 0.91 and 0.93 eV off (root mean square). Half of the valence offsets were within 0.38 eV, but 19 missed by over 1 eV, and the worst by 3.9 eV. Sorted afterwards, those with a face that is said to be made neutral by a partly filled plane, or with a warning of a field, did no better than predicting no change, and those with a gap of over 6 eV were about 1.2 eV off. The work and the dipole are unchecked. About a fifth of the library was added after this comparison: most of its magnets, ordered alloys and semimetals, every crystal of over 24 atoms, and those with Pr, Nd or a noble gas.", "properties": {"valence offset": {"bar": "missed, with a mean error in a change of 0.92 eV, against a bar of 0.35 and 1.76 for predicting no change", "least_change_taken_as_resolved": "0.95 eV"}, "conduction offset": {"bar": "missed, with a mean error in a change of 0.70 eV, against a bar of 0.35 and 1.42 for predicting no change", "least_change_taken_as_resolved": "0.95 eV"}}}, "known_limit": "Our DFT code often warns that a k-mesh, which is shifted off Γ, lacks the crystal's symmetry. For 107 bulk crystals with that warning, the HSE06 gaps were within 0.1 eV of VASP's. Its effect on the slabs is untested.", "warnings": ["Nothing tests how far the two crystals would react in time, or whether this interface could be grown. Other faces, endings or oxygen contents can give very different values."], "caution": "Some of these results are doubtful; see the notes after them.", "substrate": {"formula": "NaYS2", "space_group": "R-3m", "lattice_lengths_A": [3.959, 3.959, 19.667], "face": "(0001)", "cells_in_the_ending": 2, "outer_planes_before_relaxing": "Na, S₂ at 1.8 Å", "on_the_relaxed_bare_face": "each element's outermost atom lies at a depth of 0.0 Å for Na, 1.3 Å for S and 2.9 Å for Y", "hse06_gap_eV": 3.18, "r2scan_rvv10_gap_without_spin_orbit_coupling_eV": 2.63, "spin_orbit_coupling_included": true, "bare_ionisation_energy_eV": 3.84, "bare_electron_affinity_eV": 0.65}, "film": {"formula": "TiS2", "space_group": "P-3m1", "lattice_lengths_A": [3.412, 3.412, 5.724], "face": "(0001)", "cells_in_the_ending": 1, "outer_planes_before_relaxing": "S, Ti at 1.4 Å, S at 2.8 Å", "on_the_relaxed_bare_face": "each element's outermost atom lies at a depth of 0.0 Å for S and 1.4 Å for Ti", "note": "The lattice lengths are the unstrained crystal's, and the bare levels the strained film's.", "hse06_gap_eV": 0.61, "r2scan_rvv10_gap_without_spin_orbit_coupling_eV": 0.12, "spin_orbit_coupling_included": false, "bare_ionisation_energy_eV": 6.3, "bare_electron_affinity_eV": 5.69}, "fit": "8 cells of TiS₂(0001) on 6 of NaYS₂(0001), with [11-20] along [1-100], in 81.4 Å² and 168 atoms; the film is strained by +0.5% and +0.5% in the plane and −0.2% along its normal", "values": {"valence_offset_eV": -0.05, "conduction_offset_eV": -2.62, "work_of_separation_J_per_m2": 0.39, "shortest_distance_across_A": 2.71, "interface_dipole_eV": 2.41, "alignment": "between types I and II, as the two valence edges are nearly level"}, "standard_errors": {"valence_offset_eV": 0.2, "conduction_offset_eV": 0.2, "interface_dipole_eV": 0.2}, "definitions": {"valence_offset_eV": "The film's valence edge less the substrate's.", "conduction_offset_eV": "The film's conduction edge less the substrate's.", "work_of_separation_J_per_m2": "The energy to part the interface into two relaxed slabs, with the film still strained.", "shortest_distance_across_A": "The shortest distance between an atom of the substrate and one of the film.", "interface_dipole_eV": "How far joining raises the film's levels against the substrate's, from where a common vacuum level puts them.", "standard_errors": "Rough allowances for tied endings, a field in a slab, charge in r²SCAN's bands or a semimetal's gap on the k-mesh. They aren't statistical, and leave out the method's own error."}, "search": ["the learned potential PET-MAD, with D3's dispersion, relaxed 32 placings, and has a work of separation of 0.64 J/m² for this one", "NaYS₂(0001) is made neutral by a partly filled outer plane, and ends, before relaxing and in 2 cells of its face, in Na, S₂ at 1.8 Å", "TiS₂ ends, before relaxing and in one cell of its face, in S, Ti at 1.4 Å, S at 2.8 Å"], "other_endings": [], "bonding": "shortest distance across 2.71 Å (S–Na, the film's atom first); contacts within 1.17 times their covalent radii and 0.7 Å of both atoms' shortest: S–Na 6.1 per nm² at 2.71–3.16 Å", "structure": {"cell_A": [[-5.938, -3.428, 0.0], [5.938, -10.285, 0.0], [0.0, 0.0, 56.0]], "symbols": "Na S S Y Y S S Na Na S S Y Y S S Na Na S S Y Y S S Na Na S S Y Y S S Na Na S S Y Y S S Na Na S S Y Y S S Na Na S S Y Y S S Na Na S S Y Y S S Na Na S S Y Y S S Na S Ti S S Ti S S Ti S S Ti S S Ti S S Ti S S Ti S S Ti S S Ti S S Ti S S Ti S S Ti S S Ti S S Ti S S Ti S S Ti S S Ti S S Ti S S Ti S S Ti S S Ti S S Ti S S Ti S S Ti S S Ti S S Ti S S Ti S S Ti S S Ti S S Ti S S Ti S S Ti S", "substrate_atoms": 72, "positions_from_the_learned_potential_A": [[-0.03, -6.87, 7.36], [-1.97, -7.99, 8.77], [1.96, -8.01, 8.71], [2.0, -5.71, 10.23], [-0.02, -9.15, 10.29], [0.02, -6.84, 11.77], [3.94, -6.87, 11.77], [1.98, -8.0, 13.54], [-1.98, -8.0, 13.54], [-0.0, -9.14, 15.31], [1.98, -5.71, 15.31], [3.96, -6.86, 16.82], [-0.0, -6.86, 16.82], [1.98, -8.0, 18.34], [-1.98, -8.0, 18.34], [1.98, -5.71, 20.1], [-0.0, -9.14, 20.1], [-0.02, -6.86, 21.8], [-1.95, -10.28, 21.8], [-1.99, -8.01, 23.38], [2.0, -7.99, 23.31], [1.98, -5.73, 24.79], [0.02, -9.12, 24.83], [0.16, -6.88, 26.4], [-2.01, -3.45, 7.36], [-3.95, -4.56, 8.77], [-0.02, -4.58, 8.71], [0.02, -2.28, 10.23], [-2.0, -5.73, 10.29], [-1.96, -3.41, 11.77], [1.96, -3.44, 11.77], [-0.0, -4.57, 13.54], [-3.96, -4.57, 13.54], [-1.98, -5.71, 15.31], [-0.0, -2.29, 15.31], [1.98, -3.43, 16.82], [-1.98, -3.43, 16.82], [-0.0, -4.57, 18.34], [-3.96, -4.57, 18.34], [-0.0, -2.29, 20.1], [-1.98, -5.71, 20.1], [-2.01, -3.45, 21.82], [-3.95, -6.85, 21.82], [-3.99, -4.6, 23.42], [0.01, -4.57, 23.35], [-0.04, -2.31, 24.84], [-1.96, -5.73, 24.85], [-2.12, -3.53, 26.39], [1.95, -10.3, 7.36], [0.01, -11.42, 8.77], [3.94, -11.44, 8.71], [3.98, -9.13, 10.23], [1.96, -12.58, 10.29], [2.0, -10.27, 11.77], [5.92, -10.3, 11.77], [3.96, -11.43, 13.54], [-0.0, -11.43, 13.54], [1.98, -12.57, 15.31], [3.96, -9.14, 15.31], [5.94, -10.28, 16.82], [1.98, -10.28, 16.82], [3.96, -11.43, 18.34], [-0.0, -11.43, 18.34], [3.96, -9.14, 20.1], [1.98, -12.57, 20.1], [1.96, -10.31, 21.8], [-5.92, -3.43, 21.82], [-0.01, -11.44, 23.39], [-1.97, -1.15, 23.36], [3.94, -9.13, 24.8], [1.98, -12.55, 24.86], [2.02, -10.15, 26.39], [-2.06, -4.6, 48.64], [-0.08, -4.61, 47.23], [-1.06, -2.89, 45.83], [-2.05, -4.6, 42.93], [-0.07, -4.6, 41.53], [-1.06, -2.89, 40.13], [-2.05, -4.6, 37.22], [-0.07, -4.6, 35.82], [-1.06, -2.89, 34.42], [-2.04, -4.62, 31.54], [-0.04, -4.61, 30.14], [-1.04, -2.86, 28.76], [3.88, -11.46, 48.64], [-0.08, -1.18, 47.23], [4.87, -9.74, 45.83], [3.89, -11.46, 42.93], [-0.07, -1.17, 41.53], [4.88, -9.74, 40.13], [3.89, -11.46, 37.22], [-0.07, -1.17, 35.82], [4.88, -9.74, 34.42], [3.89, -11.44, 31.53], [-0.05, -1.14, 30.14], [4.87, -9.75, 28.69], [0.91, -2.89, 48.64], [-3.04, -6.32, 47.23], [-4.03, -4.6, 45.83], [0.92, -2.89, 42.93], [-3.04, -6.31, 41.53], [-4.03, -4.6, 40.13], [0.92, -2.89, 37.22], [-3.04, -6.31, 35.82], [-4.03, -4.6, 34.42], [0.92, -2.87, 31.53], [-3.07, -6.29, 30.12], [-4.03, -4.58, 28.71], [0.91, -13.17, 48.64], [-3.04, -2.89, 47.23], [1.9, -11.46, 45.83], [0.92, -13.17, 42.93], [-3.04, -2.89, 41.53], [1.91, -11.46, 40.13], [0.92, -13.17, 37.22], [-3.04, -2.89, 35.82], [1.91, -11.46, 34.42], [0.9, -13.14, 31.53], [-3.02, -2.9, 30.18], [1.92, -11.5, 28.74], [0.91, -9.74, 48.64], [2.89, -9.75, 47.23], [1.9, -8.03, 45.83], [0.92, -9.74, 42.93], [2.9, -9.74, 41.53], [1.91, -8.03, 40.13], [0.92, -9.74, 37.22], [2.9, -9.74, 35.82], [1.91, -8.03, 34.42], [0.91, -9.74, 31.5], [2.92, -9.74, 30.13], [1.9, -8.04, 28.65], [0.91, -6.32, 48.64], [2.89, -6.32, 47.23], [1.9, -4.6, 45.83], [0.92, -6.31, 42.93], [2.9, -6.31, 41.53], [1.91, -4.6, 40.13], [0.92, -6.31, 37.22], [2.9, -6.31, 35.82], [1.91, -4.6, 34.42], [0.93, -6.33, 31.49], [2.89, -6.28, 30.05], [1.89, -4.58, 28.67], [3.88, -8.03, 48.64], [-0.08, -11.47, 47.23], [-1.06, -9.74, 45.83], [3.89, -8.03, 42.93], [-0.07, -11.46, 41.53], [-1.06, -9.74, 40.13], [3.89, -8.03, 37.22], [-0.07, -11.46, 35.82], [-1.06, -9.74, 34.42], [3.87, -8.01, 31.48], [-0.11, -11.46, 30.09], [-1.06, -9.74, 28.65], [-2.06, -8.03, 48.64], [-0.08, -8.04, 47.23], [-1.06, -6.31, 45.83], [-2.05, -8.03, 42.93], [-0.07, -8.03, 41.53], [-1.06, -6.31, 40.13], [-2.05, -8.03, 37.22], [-0.07, -8.03, 35.82], [-1.06, -6.31, 34.42], [-2.06, -8.04, 31.48], [-0.07, -8.06, 30.11], [-1.1, -6.28, 28.72]], "relaxed_positions_A": [[-0.03, -6.87, 7.36], [-1.97, -7.99, 8.77], [1.96, -8.01, 8.71], [2.0, -5.71, 10.23], [-0.02, -9.15, 10.29], [0.02, -6.84, 11.77], [3.94, -6.87, 11.77], [1.98, -8.0, 13.54], [-1.98, -8.0, 13.54], [0.0, -9.14, 15.31], [1.98, -5.71, 15.31], [3.96, -6.86, 16.82], [0.0, -6.86, 16.82], [1.98, -8.0, 18.34], [-1.98, -8.0, 18.34], [1.98, -5.71, 20.1], [0.0, -9.14, 20.1], [-0.01, -6.86, 21.82], [-1.96, -10.27, 21.82], [-1.99, -8.01, 23.38], [2.0, -7.99, 23.32], [1.99, -5.72, 24.81], [0.02, -9.13, 24.84], [0.12, -6.88, 26.36], [-2.01, -3.45, 7.36], [-3.95, -4.56, 8.77], [-0.02, -4.58, 8.71], [0.02, -2.28, 10.23], [-2.0, -5.73, 10.29], [-1.96, -3.41, 11.77], [1.96, -3.44, 11.77], [0.0, -4.57, 13.54], [-3.96, -4.57, 13.54], [-1.98, -5.71, 15.31], [0.0, -2.29, 15.31], [1.98, -3.43, 16.82], [-1.98, -3.43, 16.82], [0.0, -4.57, 18.34], [-3.96, -4.57, 18.34], [0.0, -2.29, 20.1], [-1.98, -5.71, 20.1], [-2.0, -3.44, 21.84], [-3.95, -6.84, 21.84], [-3.99, -4.59, 23.41], [0.01, -4.56, 23.35], [-0.03, -2.31, 24.85], [-1.96, -5.73, 24.86], [-2.08, -3.49, 26.36], [1.95, -10.3, 7.36], [0.01, -11.42, 8.77], [3.94, -11.44, 8.71], [3.98, -9.13, 10.23], [1.96, -12.58, 10.29], [2.0, -10.27, 11.77], [5.92, -10.3, 11.77], [3.96, -11.43, 13.54], [0.0, -11.43, 13.54], [1.98, -12.57, 15.31], [3.96, -9.14, 15.31], [5.94, -10.28, 16.82], [1.98, -10.28, 16.82], [3.96, -11.43, 18.34], [0.0, -11.43, 18.34], [3.96, -9.14, 20.1], [1.98, -12.57, 20.1], [1.97, -10.3, 21.82], [-5.92, -3.43, 21.84], [-0.01, -11.44, 23.38], [-1.97, -1.14, 23.35], [3.95, -9.13, 24.81], [1.98, -12.55, 24.86], [2.02, -10.18, 26.36], [-2.06, -4.6, 48.67], [-0.08, -4.61, 47.27], [-1.07, -2.89, 45.87], [-2.05, -4.6, 42.97], [-0.07, -4.6, 41.57], [-1.06, -2.89, 40.17], [-2.05, -4.6, 37.26], [-0.07, -4.6, 35.86], [-1.06, -2.89, 34.46], [-2.04, -4.62, 31.56], [-0.05, -4.6, 30.18], [-1.04, -2.87, 28.78], [3.88, -11.46, 48.67], [-0.08, -1.18, 47.27], [4.87, -9.74, 45.87], [3.89, -11.46, 42.97], [-0.07, -1.17, 41.57], [4.88, -9.74, 40.17], [3.89, -11.46, 37.26], [-0.07, -1.17, 35.86], [4.88, -9.74, 34.46], [3.89, -11.44, 31.55], [-0.07, -1.14, 30.15], [4.87, -9.74, 28.71], [0.91, -2.89, 48.67], [-3.05, -6.32, 47.27], [-4.04, -4.6, 45.87], [0.92, -2.89, 42.97], [-3.04, -6.31, 41.57], [-4.03, -4.6, 40.17], [0.92, -2.89, 37.26], [-3.04, -6.31, 35.86], [-4.03, -4.6, 34.46], [0.92, -2.88, 31.55], [-3.06, -6.31, 30.15], [-4.03, -4.58, 28.74], [0.91, -13.17, 48.67], [-3.05, -2.9, 47.27], [1.9, -11.46, 45.87], [0.92, -13.17, 42.97], [-3.04, -2.89, 41.57], [1.91, -11.46, 40.17], [0.92, -13.17, 37.26], [-3.04, -2.89, 35.86], [1.91, -11.46, 34.46], [0.91, -13.15, 31.55], [-3.04, -2.89, 30.21], [1.92, -11.49, 28.75], [0.91, -9.74, 48.67], [2.89, -9.75, 47.27], [1.9, -8.03, 45.87], [0.92, -9.74, 42.97], [2.9, -9.74, 41.57], [1.91, -8.03, 40.17], [0.92, -9.74, 37.26], [2.9, -9.74, 35.86], [1.91, -8.03, 34.46], [0.92, -9.74, 31.52], [2.91, -9.74, 30.14], [1.9, -8.04, 28.68], [0.91, -6.32, 48.67], [2.89, -6.32, 47.27], [1.9, -4.6, 45.87], [0.92, -6.31, 42.97], [2.9, -6.31, 41.57], [1.91, -4.6, 40.17], [0.92, -6.31, 37.26], [2.9, -6.31, 35.86], [1.91, -4.6, 34.46], [0.94, -6.34, 31.52], [2.89, -6.29, 30.08], [1.89, -4.58, 28.71], [3.88, -8.03, 48.67], [-0.08, -11.47, 47.27], [-1.07, -9.74, 45.87], [3.89, -8.03, 42.97], [-0.07, -11.46, 41.57], [-1.06, -9.74, 40.17], [3.89, -8.03, 37.26], [-0.07, -11.46, 35.86], [-1.06, -9.74, 34.46], [3.88, -8.02, 31.51], [-0.1, -11.45, 30.12], [-1.06, -9.74, 28.69], [-2.06, -8.03, 48.67], [-0.08, -8.04, 47.27], [-1.07, -6.31, 45.87], [-2.05, -8.03, 42.97], [-0.07, -8.03, 41.57], [-1.06, -6.31, 40.17], [-2.05, -8.03, 37.26], [-0.07, -8.03, 35.86], [-1.06, -6.31, 34.46], [-2.05, -8.05, 31.51], [-0.08, -8.04, 30.14], [-1.08, -6.28, 28.75]], "largest_force_eV_per_A": 0.053}, "notes_on_the_results": {"warnings": ["NaYS₂'s bare levels, and so the dipole, are those of its partly filled plane, and may be far from a real surface's. So may the line-up, where the crystals hardly bond.", "In r²SCAN's narrower gaps the two crystals' bands overlap, so charge that passes between them may make the offsets too small."]}, "run_times": ["structure search with the learned potential PET-MAD and D3 (168 atoms): 112 s on 16 vCPUs (AMD EPYC).", "r²SCAN+rVV10 potentials and edges of a bulk crystal in our DFT code, 2 runs (3 to 4 atoms): 6 to 9 s each on 16 vCPUs (AMD EPYC, Intel Xeon).", "HSE06 band edges of a bulk crystal in our DFT code, 2 runs (3 to 4 atoms): 6 to 12 s each on 16 vCPUs (AMD EPYC, Intel Xeon).", "r²SCAN+rVV10 relaxation of a slab in our DFT code, 3 runs (72 to 168 atoms): 21 to 639 s each on 16 vCPUs (AMD EPYC, Intel Xeon).", "r²SCAN+rVV10 single point of a slab in our DFT code, 3 runs (72 to 168 atoms): 31 to 175 s each on 16 vCPUs (AMD EPYC, Intel Xeon)."]}